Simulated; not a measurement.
{"material": "F-43m AlP(111)A on P6₃mc ZnS(0001)B [4H polytype]", "family": "junctions of semiconductors and insulators", "design": {"substrate": "ZnS P6_3mc", "film": "AlP", "fit": 1}, "method": "One abrupt interface between two stoichiometric slabs in vacuum, at 0 K, with the film strained to the substrate. Indices are on the axes of each space group's standard setting. Each crystal was relaxed beforehand in r²SCAN+rVV10 in VASP. The learned potential PET-MAD ranked its faces and endings, and with D3 chose the arrangement, and but for magnetic metals and some other magnets set the film's thinning and inner displacements and each slab's far face, which DFT holds as they are. r²SCAN+rVV10 in our DFT code (PAW, 480 eV, dipole correction) relaxed up to 6 Å on each side of the interface, and the same atoms of each slab alone, for up to three pairs of endings. The values are those of the pair with the highest work of separation less the cost of its two cuts, which is the potential's less what the bare slabs gain in DFT. Band edges are those of the unstrained bulk crystals in HSE06, plus any spin–orbit shift from r²SCAN in VASP, lined up by the atoms' potentials in each slab's middle, and followed to the interface along any field there.", "check_against_measurements": {"summary": "The valence offsets were compared with published measurements on 103 pairs, whatever face was measured, and the conduction offsets on 40, many of them derived from measured gaps. They were 0.91 and 0.93 eV off (root mean square). Half of the valence offsets were within 0.38 eV, but 19 missed by over 1 eV, and the worst by 3.9 eV. Sorted afterwards, those with a face that is said to be made neutral by a partly filled plane, or with a warning of a field, did no better than predicting no change, and those with a gap of over 6 eV were about 1.2 eV off. The work and the dipole are unchecked. About a fifth of the library was added after this comparison: most of its magnets, ordered alloys and semimetals, every crystal of over 24 atoms, and those with Pr, Nd or a noble gas.", "properties": {"valence offset": {"bar": "missed, with a mean error in a change of 0.92 eV, against a bar of 0.35 and 1.76 for predicting no change", "least_change_taken_as_resolved": "0.95 eV"}, "conduction offset": {"bar": "missed, with a mean error in a change of 0.70 eV, against a bar of 0.35 and 1.42 for predicting no change", "least_change_taken_as_resolved": "0.95 eV"}}}, "warnings": ["Nothing tests how far the two crystals would react in time, or whether this interface could be grown. Other faces, endings or oxygen contents can give very different values."], "caution": "Some of these results are doubtful; see the notes after them.", "substrate": {"formula": "ZnS", "space_group": "P6_3mc", "lattice_lengths_A": [3.796, 3.796, 12.425], "face": "(0001)B", "cells_in_the_ending": 4, "outer_planes_before_relaxing": "S₃, Zn₄ at 0.8 Å", "on_the_relaxed_bare_face": "each element's outermost atom lies at a depth of 0.0 Å for S and 0.9 Å for Zn", "hse06_gap_eV": 3.44, "r2scan_rvv10_gap_without_spin_orbit_coupling_eV": 2.73, "spin_orbit_coupling_included": true, "bare_ionisation_energy_eV": 7.46, "bare_electron_affinity_eV": 4.02}, "film": {"formula": "AlP", "space_group": "F-43m", "lattice_lengths_A": [5.464, 5.464, 5.464], "face": "(111)A", "cells_in_the_ending": 4, "outer_planes_before_relaxing": "P, Al₄ at 2.4 Å", "on_the_relaxed_bare_face": "each element's outermost atom lies at a depth of 0.0 Å for P and 1.7 Å for Al", "note": "The lattice lengths are the unstrained crystal's, and the bare levels the strained film's.", "hse06_gap_eV": 2.27, "r2scan_rvv10_gap_without_spin_orbit_coupling_eV": 1.86, "spin_orbit_coupling_included": false, "bare_ionisation_energy_eV": 6.5, "bare_electron_affinity_eV": 4.24}, "fit": "4 cells of AlP(111)A on 4 of ZnS(0001)B, with [1-10] along [11-20], in 49.9 Å² and 120 atoms; the film is strained by −1.8% and −1.8% in the plane and +1.0% along its normal", "values": {"valence_offset_eV": 0.34, "conduction_offset_eV": -0.84, "work_of_separation_J_per_m2": 2.5, "shortest_distance_across_A": 2.26, "interface_dipole_eV": -0.62, "alignment": "straddling (type I), with the lower conduction edge in AlP and the higher valence edge in AlP"}, "standard_errors": {"interface_dipole_eV": 0.02}, "definitions": {"valence_offset_eV": "The film's valence edge less the substrate's.", "conduction_offset_eV": "The film's conduction edge less the substrate's.", "work_of_separation_J_per_m2": "The energy to part the interface into two relaxed slabs, with the film still strained.", "shortest_distance_across_A": "The shortest distance between an atom of the substrate and one of the film.", "interface_dipole_eV": "How far joining raises the film's levels against the substrate's, from where a common vacuum level puts them.", "standard_errors": "Rough allowances for tied endings, a field in a slab, charge in r²SCAN's bands or a semimetal's gap on the k-mesh. They aren't statistical, and leave out the method's own error."}, "search": ["the learned potential PET-MAD, with D3's dispersion, relaxed 64 placings of 4 pairs of endings, and has a work of separation of 2.52 J/m² for this one", "ZnS(0001)B is made neutral by a partly filled outer plane, and ends, before relaxing and in 4 cells of its face, in S₃, Zn₄ at 0.8 Å", "AlP(111)A is made neutral by a partly filled outer plane, and ends, before relaxing and in 4 cells of its face, in P, Al₄ at 2.4 Å", "this ZnS is the 4H polytype, with four planes of anions to a repeat"], "other_endings": ["in the same DFT with ZnS ending in another arrangement of the same planes, which ranks 0.04 J/m² behind: valence offset +0.35 eV, conduction offset −0.83 eV, dipole −0.58 eV and work of separation 2.50 J/m², with a bare ionisation energy of 7.42 eV for ZnS and P–Zn nearest across (its joined cell's furthest atom, of P, moved 0.08 Å; less sure, for states deep in a bare slab's gap and a rearranged bare slab)", "in the same DFT with AlP ending in Al₃, P₄ at 0.8 Å, which ranks 1.33 J/m² behind: valence offset +1.36 eV, conduction offset +0.18 eV, dipole −0.87 eV and work of separation 0.97 J/m², with a bare ionisation energy of 5.23 eV for AlP and Al–S nearest across (its joined cell's furthest atom, of P, moved 0.78 Å)", "another pair of endings ties with the first, in this ranking or in the potential's alone, so its values could have come first"], "bonding": "shortest distance across 2.26 Å (P–Zn, the film's atom first); contacts within 1.17 times their covalent radii and 0.7 Å of both atoms' shortest: P–Zn 6.0 per nm² at 2.26 Å, Al–S 6.0 per nm² at 2.29 Å", "structure": {"cell_A": [[7.592, 0.0, 0.0], [3.796, 6.575, 0.0], [0.0, 0.0, 60.48]], "symbols": "S Zn Zn Zn Zn S S S S Zn Zn Zn Zn S S S S Zn Zn Zn Zn S S S S Zn Zn Zn Zn S S S S Zn Zn Zn Zn S S S S Zn Zn Zn Zn S S S S Zn Zn Zn Zn S S S S Zn Zn Zn Zn S S S P P P Al Al Al Al P P P P Al Al Al Al P P P P Al Al Al Al P P P P Al Al Al Al P P P P Al Al Al Al P P P P Al Al Al Al P P P P Al Al Al Al P", "substrate_atoms": 64, "positions_from_the_learned_potential_A": [[5.69, 1.1, 7.0], [9.49, 5.75, 8.42], [7.36, 2.06, 8.44], [5.69, 5.49, 9.32], [4.03, 2.06, 8.44], [11.39, 6.57, 9.54], [9.49, 3.29, 8.92], [7.59, 6.57, 9.54], [5.69, 3.3, 9.54], [3.81, 6.57, 11.85], [9.49, 3.29, 11.35], [7.58, 6.57, 11.85], [5.69, 3.31, 11.85], [5.69, 1.1, 12.55], [7.66, 4.35, 12.48], [1.9, 1.18, 12.48], [3.73, 4.35, 12.48], [5.69, 1.1, 14.83], [7.59, 4.38, 14.83], [1.9, 1.1, 14.83], [3.8, 4.38, 14.83], [0.0, 0.0, 15.61], [9.49, 3.29, 15.61], [3.8, -0.0, 15.61], [5.69, 3.29, 15.61], [0.0, 0.0, 17.93], [9.49, 3.29, 17.93], [3.8, -0.0, 17.93], [5.69, 3.29, 17.93], [9.49, 5.48, 18.71], [7.59, 2.19, 18.71], [5.69, 5.48, 18.71], [3.8, 2.19, 18.71], [9.49, 5.48, 21.04], [7.59, 2.19, 21.04], [5.69, 5.48, 21.04], [3.8, 2.19, 21.04], [0.0, 0.0, 21.82], [9.49, 3.29, 21.82], [3.8, -0.0, 21.82], [5.69, 3.29, 21.82], [0.0, 0.0, 24.14], [9.49, 3.29, 24.14], [3.8, -0.0, 24.14], [5.69, 3.29, 24.14], [5.69, 1.1, 24.92], [7.59, 4.38, 24.92], [1.9, 1.1, 24.92], [3.8, 4.38, 24.92], [5.7, 1.08, 27.25], [7.6, 4.39, 27.25], [1.9, 1.09, 27.23], [3.79, 4.39, 27.26], [0.02, 0.01, 28.02], [1.9, 3.27, 28.02], [3.78, 0.01, 28.02], [5.7, 3.29, 28.05], [11.33, 6.53, 30.36], [9.5, 3.36, 30.36], [7.67, 6.53, 30.36], [5.7, 3.28, 30.36], [7.61, 2.18, 31.14], [5.7, 5.48, 31.14], [3.79, 2.18, 31.14], [1.94, 1.1, 53.48], [5.65, 1.1, 53.48], [3.8, 4.31, 53.48], [9.87, 5.67, 52.45], [5.31, 5.67, 52.45], [7.59, 1.73, 52.45], [3.8, 2.16, 52.48], [3.8, 2.17, 50.11], [7.59, 2.19, 50.13], [5.72, 5.45, 50.13], [9.47, 5.45, 50.13], [3.8, 6.55, 49.31], [7.6, 6.57, 49.31], [1.92, 3.26, 49.31], [5.68, 3.26, 49.31], [5.7, 3.27, 46.94], [1.91, 3.27, 46.94], [7.6, 6.56, 46.94], [3.81, 6.56, 46.94], [1.91, 1.08, 46.12], [5.7, 1.08, 46.12], [3.81, 4.37, 46.12], [7.6, 4.37, 46.12], [7.6, 4.37, 43.76], [3.81, 4.37, 43.76], [5.7, 1.08, 43.76], [1.91, 1.08, 43.76], [3.81, 2.18, 42.94], [7.6, 2.18, 42.94], [5.7, 5.47, 42.94], [9.5, 5.47, 42.94], [9.5, 5.47, 40.58], [5.7, 5.47, 40.58], [7.6, 2.18, 40.58], [3.81, 2.18, 40.58], [5.7, 3.27, 39.76], [1.91, 3.27, 39.76], [7.6, 6.56, 39.76], [3.81, 6.56, 39.76], [3.81, 6.56, 37.39], [7.6, 6.56, 37.39], [1.91, 3.28, 37.39], [5.7, 3.28, 37.41], [7.59, 4.37, 36.59], [3.81, 4.37, 36.59], [5.7, 1.09, 36.59], [1.91, 1.08, 36.58], [1.9, 1.09, 34.2], [5.7, 1.08, 34.23], [3.8, 4.37, 34.23], [7.6, 4.37, 34.23], [9.5, 5.47, 33.41], [5.7, 5.46, 33.43], [7.59, 2.19, 33.43], [3.81, 2.19, 33.43], [9.5, 5.47, 31.13]], "relaxed_positions_A": [[5.69, 1.1, 7.0], [9.49, 5.75, 8.42], [7.36, 2.06, 8.44], [5.69, 5.49, 9.32], [4.03, 2.06, 8.44], [11.39, 6.57, 9.54], [9.49, 3.29, 8.92], [7.59, 6.57, 9.54], [5.69, 3.3, 9.54], [3.81, 6.57, 11.85], [9.49, 3.29, 11.35], [7.58, 6.57, 11.85], [5.69, 3.31, 11.85], [5.69, 1.1, 12.55], [7.66, 4.35, 12.48], [1.9, 1.18, 12.48], [3.73, 4.35, 12.48], [5.69, 1.1, 14.83], [7.59, 4.38, 14.83], [1.9, 1.1, 14.83], [3.8, 4.38, 14.83], [0.0, 0.0, 15.61], [9.49, 3.29, 15.61], [3.8, 0.0, 15.61], [5.69, 3.29, 15.61], [0.0, 0.0, 17.93], [9.49, 3.29, 17.93], [3.8, 0.0, 17.93], [5.69, 3.29, 17.93], [9.49, 5.48, 18.71], [7.59, 2.19, 18.71], [5.69, 5.48, 18.71], [3.8, 2.19, 18.71], [9.49, 5.48, 21.04], [7.59, 2.19, 21.04], [5.69, 5.48, 21.04], [3.8, 2.19, 21.04], [0.0, 0.0, 21.82], [9.49, 3.29, 21.82], [3.8, 0.0, 21.82], [5.69, 3.29, 21.82], [0.0, 0.0, 24.14], [9.49, 3.29, 24.14], [3.8, 0.0, 24.14], [5.69, 3.29, 24.14], [5.69, 1.1, 24.92], [7.59, 4.38, 24.92], [1.9, 1.1, 24.92], [3.8, 4.38, 24.92], [5.7, 1.08, 27.25], [7.6, 4.38, 27.25], [1.9, 1.09, 27.24], [3.79, 4.39, 27.25], [0.02, 0.0, 28.02], [1.9, 3.27, 28.02], [3.79, 0.0, 28.02], [5.7, 3.28, 28.04], [11.33, 6.53, 30.35], [9.5, 3.36, 30.35], [7.66, 6.53, 30.35], [5.7, 3.28, 30.35], [7.61, 2.18, 31.13], [5.7, 5.48, 31.13], [3.79, 2.18, 31.13], [1.94, 1.1, 53.51], [5.65, 1.1, 53.52], [3.79, 4.31, 53.51], [9.87, 5.68, 52.49], [5.31, 5.68, 52.49], [7.59, 1.74, 52.49], [3.79, 2.17, 52.52], [3.8, 2.17, 50.14], [7.59, 2.2, 50.17], [5.72, 5.45, 50.17], [9.47, 5.45, 50.17], [3.8, 6.56, 49.35], [7.59, 6.58, 49.35], [1.91, 3.26, 49.35], [5.68, 3.26, 49.35], [5.7, 3.28, 46.98], [1.9, 3.28, 46.98], [7.6, 6.57, 46.98], [3.8, 6.57, 46.98], [1.91, 1.09, 46.16], [5.7, 1.09, 46.16], [3.8, 4.37, 46.16], [7.6, 4.37, 46.16], [7.6, 4.37, 43.79], [3.8, 4.37, 43.79], [5.7, 1.09, 43.79], [1.9, 1.09, 43.79], [3.8, 2.18, 42.98], [7.6, 2.18, 42.98], [5.7, 5.47, 42.98], [9.5, 5.47, 42.98], [9.5, 5.47, 40.61], [5.7, 5.47, 40.61], [7.6, 2.18, 40.61], [3.8, 2.18, 40.61], [5.7, 3.28, 39.79], [1.91, 3.28, 39.79], [7.6, 6.57, 39.79], [3.8, 6.57, 39.79], [3.8, 6.57, 37.42], [7.6, 6.57, 37.42], [1.91, 3.28, 37.42], [5.7, 3.28, 37.44], [7.59, 4.37, 36.6], [3.81, 4.37, 36.6], [5.7, 1.09, 36.6], [1.91, 1.09, 36.59], [1.91, 1.09, 34.21], [5.7, 1.09, 34.24], [3.81, 4.37, 34.24], [7.6, 4.37, 34.24], [9.5, 5.47, 33.41], [5.7, 5.46, 33.42], [7.59, 2.19, 33.42], [3.81, 2.19, 33.42], [9.5, 5.47, 31.13]], "largest_force_eV_per_A": 0.017}, "notes_on_the_results": {"known_limit": "Our DFT code often warns that a k-mesh, which is shifted off Γ, lacks the crystal's symmetry. For 107 bulk crystals with that warning, the HSE06 gaps were within 0.1 eV of VASP's. Its effect on the slabs is untested. ", "warnings": ["ZnS's bare levels, and so the dipole, are those of its partly filled plane, and may be far from a real surface's. So may the line-up, where the crystals hardly bond.", "Alone, the slab of AlP has states deep in its gap, as a face that isn't fully reconstructed does. Its bare levels, the dipole and the work may therefore be far from a real surface's, and so may the line-up where the crystals hardly bond.", "Alone, the slab of AlP has rearranged, moving an atom of P by 2.3 Å. Its bare levels are that slab's, and the work is measured against it."]}, "run_times": ["structure search with the learned potential PET-MAD and D3 (120 atoms): 449 s on 16 vCPUs (AMD EPYC).", "r²SCAN+rVV10 potentials and edges of a bulk crystal in our DFT code, 2 runs (2 to 8 atoms): 7 to 12 s each on 16 vCPUs (AMD EPYC).", "HSE06 band edges of a bulk crystal in our DFT code, 2 runs (2 to 8 atoms): 4 to 20 s each on 16 vCPUs (AMD EPYC, Intel Xeon).", "r²SCAN+rVV10 relaxation of a slab in our DFT code, 7 runs (56 to 120 atoms): 46 to 840 s each on 16 vCPUs (AMD EPYC, Intel Xeon).", "r²SCAN+rVV10 single point of a slab in our DFT code, 7 runs (56 to 120 atoms): 17 to 237 s each on 16 vCPUs (AMD EPYC, Intel Xeon)."]}